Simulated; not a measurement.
{"film": "amorphous InGaZnO₄ of low density (4.75 g/cm³)", "defect": "one H in an oxygen vacancy", "series": "Single H atoms in oxygen vacancies in amorphous InGaZnO₄ of low density (4.75 g/cm³), from site to site", "method": "Plane-wave PAW DFT in our DFT code, at the one k-point (¼, ¼, ¼) and at the film's own fixed lattice. r²SCAN found the structures, with the middle of a smooth cutoff at 330 eV in the searches and then at 540 eV. HSE06, DD-PBE0 and HISS are single points at those structures, at 510 eV. DD-PBE0 has 1/ε∞ = 0.337 of exact exchange, by the film's calculated ε∞, and HISS is a double range-separated hybrid. An even number of electrons was relaxed without spin, and then tested for a lower magnetic state in r²SCAN, but in the hybrids only at saddles with a narrow gap. \"HSE06, relaxed\" is no single point, but has each structure converged again in HSE06. At each charge DFT relaxed starting structures about the site, and for a full shell that stayed there a learned potential proposed more. The lowest form at the site was taken, which needn't be the lowest in the cell. Where hops were searched, it then settled, step by step, into any lower minimum that it reaches with its electrons kept, either over less than 0.2 eV or, if that minimum is no hop away, by a way no higher than its lowest hop. Values are for the settled form unless they say otherwise. Only forms with the H on metal were searched, and a hydroxyl beside trapped electrons may lie lower. Further electrons count as the defect's if a metal within 4.2 Å of the H has a good share of them, so their trap may be a new bond beside it. Some starts at −1 moved metals or an O by 1 to 3 Å to make room for one, and how fast such a form arises is unknown. The learned potential followed up only the first round of those starts, and only where that gave a new or lower form. A hop moves an O or H by over 1.5 Å to another site, or changes what an H is bonded to. It keeps any trapped electrons at every minimum and saddle on its way, and in r²SCAN has a barrier back of at least 0.15 eV. Its barrier is r²SCAN's highest saddle over the start, with no zero-point energy or correction for images. Where it has several, those within 0.1 eV of that one were tested too, and some lower ones, as where its prefactor is large. Its rate adds the waiting time over any of them that lengthens the wait by a quarter or more in some method. An untested one may still be the slowest. A rate is along that one way, and counts no time in any minimum but the start. A hop's end may fall further. A single hop may be undone, so these aren't the activation energies of diffusion. Climbing-image nudged elastic bands (NEBs) ran towards the likeliest neighbouring minima. A saddle was sought at each hump, and any that converged was relaxed down both sides, until saddles, or NEBs with no hump, joined the two ends, or a few rounds had run. The lowest hops found are given, with each sort of end in turn. Rates are from harmonic transition-state theory with quantum modes and no thermal expansion, times Skodje and Truhlar's tunnelling factor for a parabolic barrier. A prefactor is one saddle's rate divided by exp(−barrier/kT), so it includes the zero-point energy, which the barrier leaves out. Every method's rate has r²SCAN's prefactor, in which any other mode within 15 cm⁻¹ of zero counts as 15. The modes are the whole cell's, at the lower cutoff. Structures and charges are r²SCAN's. In, Ga and Zn count as bonded to O within 2.65, 2.35 and 2.5 Å, and to H within 2.45, 2.2 and 2.25. A bond to O is broken or made if it passes that by 0.15 Å on both sides. Coordinates are in Å from the O, the vacant site, the H or the middle of two H.", "film's_making": "The film is modelled by 8 cubic, periodic and stoichiometric cells of 168 atoms, with no surface and no hydrogen of their own. A learned potential cooled each from a melt, at 10 K/ps from 1,900 to 700 K, in a swollen box that it then released, which left it less dense, with wider voids. r²SCAN relaxed the cells to zero pressure, though a cube keeps a shear stress of about 1 GPa, and aged them: it put a vacancy (neutral, and +2) or a proton at each O, or a hydride beside each metal atom, relaxed, undid that and relaxed again, and kept any form that was over 0.04 eV lower with no O–O or metal–metal bond. A wider search can still find lower ones. A sputtered or ALD film isn't made so, and its structure may differ.", "known_errors": "At 34 sites r²SCAN's search was repeated with twice the effort and another seed. Of their 50 lowest barriers, 37 stayed within 0.05 eV. The rest moved by a median of 24%, and three several-fold, mostly as the defect began in another form. At the full cutoff and with opposite finite differences, 12 hops' r²SCAN prefactors moved by 0.08 of a decade (root mean square; 20%), but the harmonic approximation itself wasn't tested. Converged again in cells eight times as large, in r²SCAN at the lower cutoff, 61 barriers moved by 0.10 eV (root mean square; 12% of their mean), and most where the defect rearranges the film widely. Nine more had saddles whose filled level lay over r²SCAN's conduction edge or within 0.3 eV of it, and at least four of those ionised. Even with their electrons kept at the defect, the nine fell by 25% on average (17% in HSE06 at those structures), and two by over 75%. At the same structures, 31 r²SCAN barriers differed in VASP by 0.05 eV (root mean square; 6%). Against the RPA at the same structures, 36 barriers of defects with H were on average 12% lower in r²SCAN, and 7 to 8% in HSE06 and DD-PBE0, while HISS's scattered by 12%. For 24 of bare vacancies, the root mean square difference was 5% in HSE06 and DD-PBE0, 10% in r²SCAN and 14% in HISS.", "lab_check": "We found no measured barrier or rate that is known to be this defect's, so these values are unchecked. Models of films' anneals and transistors' drift that were built on like calculations have missed their tests against measurements.", "cell": {"atoms": "In24 Ga24 Zn24 O96", "side_Å": 13.77, "film's_density_g/cm³": 4.75}, "site": "cell 5, site 116 (In3), an O that was chosen at random, apart from its cell's others", "charges": [{"charge": "+1", "start": {"vacant_O_site_in_the_perfect_film": {"its_metals_(and_how_many_O_each_has)": "In at 2.00 Å (5 O), In at 2.07 Å (6 O), In at 2.09 Å (5 O)", "Bader_charge_e": -1.29, "electron's_potential_energy_over_the_mean_at_O_eV": 0.32}, "hydrogen_is": "H on metal", "hydrogen": [{"nearest_O_Å": 2.554, "its_metals": "In at 1.83 Å (4 O), In at 2.16 Å (4 O), In at 2.21 Å (5 O)", "Bader_charge_e": -0.47}]}, "search": "36 relaxations at neighbouring places, 19 NEBs and 23 saddles", "hops": [{"hop": "from H on metal to a hydroxyl", "saddles_on_the_way": 1, "H_moves_Å": [2.76], "film's_change": {"furthest_move": "In by 0.74 Å", "move_over_0.5_Å": "1 In", "bonds_broken": "1 In–O"}, "saddle": {"its_unstable_mode_moves_most": "H", "hydrogen": [{"nearest_O_Å": 1.554, "its_metals": "In at 1.89 Å (3 O), In at 2.28 Å (4 O)", "Bader_charge_e": -0.16}], "atoms_within_3.5_Å_of_the_moving_H_xyz": "H 0.00 0.00 0.00; O -1.28 -0.86 0.18; In 0.96 -0.11 1.62; In 0.48 2.18 -0.46; Zn -2.25 0.75 -0.50; Zn -1.47 -1.72 -1.59; O 1.32 -2.12 1.29; In 2.03 -0.48 -1.91; O -0.84 0.25 2.69; O 1.44 1.48 -2.21; O -1.49 2.52 -0.91; O 0.42 -1.98 -2.30; O -2.20 -0.08 -2.28; O 0.88 2.67 1.57; Zn 1.19 -2.96 -0.52; In -2.49 -0.77 1.98", "imaginary_wavenumber_cm⁻¹": 1144}, "end": {"hydrogen_is": "a hydroxyl", "hydrogen": [{"nearest_O_Å": 0.979, "next_O_Å": 1.92, "between_those_O_Å": 2.89, "nearest_O's_metals": "Zn at 2.03 Å (4 O), Zn at 2.14 Å (4 O), In at 2.22 Å (5 O)", "Bader_charge_e": 0.59}], "trapped_electrons": {"of_the_highest_filled_level": "In with 3 O has 22% (and gains 0.76 e), In with 4 O has 9% (and gains 0.33 e)", "closest_of_those_metals": "In–In at 2.88 Å, against 3.55 in the perfect film"}}, "end_over_the_start_eV": {"r²SCAN": -0.64, "HSE06": -0.7, "DD-PBE0": -0.63, "HISS": -0.58, "HSE06, relaxed": -0.69}, "barrier_eV": {"r²SCAN": 1.08, "HSE06": 1.11, "DD-PBE0": 1.21, "HISS": 1.32, "HSE06, relaxed": 1.12}, "barrier's_range_across_methods": {"eV": 0.24, "percent_of_their_mean": 20}, "zero-point_change_eV": -0.06, "rates": {"100 °C": {"prefactor_THz": 210.0, "log10_of_the_rate_per_second": {"r²SCAN": -0.2, "HSE06": -0.7, "DD-PBE0": -2.0, "HISS": -3.5, "HSE06, relaxed": -0.8}, "range_in_decades": 3.2, "H's_rate_over_D's": 2.8}, "250 °C": {"prefactor_THz": 96.0, "log10_of_the_rate_per_second": {"r²SCAN": 3.6, "HSE06": 3.3, "DD-PBE0": 2.3, "HISS": 1.3, "HSE06, relaxed": 3.2}, "range_in_decades": 2.3, "H's_rate_over_D's": 1.9}, "400 °C": {"prefactor_THz": 71.0, "log10_of_the_rate_per_second": {"r²SCAN": 5.8, "HSE06": 5.5, "DD-PBE0": 4.8, "HISS": 4.0, "HSE06, relaxed": 5.5}, "range_in_decades": 1.8, "H's_rate_over_D's": 1.7}}}, {"hop": "from H on metal to a hydroxyl", "saddles_on_the_way": 1, "H_moves_Å": [3.21], "film's_change": {"furthest_move": "O by 0.53 Å", "move_over_0.5_Å": "1 O"}, "saddle": {"its_unstable_mode_moves_most": "H", "hydrogen": [{"nearest_O_Å": 1.461, "its_metals": "In at 1.88 Å (4 O), In at 2.08 Å (4 O)", "Bader_charge_e": -0.06}], "atoms_within_3.5_Å_of_the_moving_H_xyz": "H 0.00 0.00 0.00; O -0.28 1.40 0.31; In -0.56 -1.77 0.27; In -0.66 0.90 -1.76; O 0.26 -1.63 2.31; O -2.20 -1.14 1.52; Ga 0.83 2.93 -0.12; O 0.73 2.45 -1.92; In -1.56 2.44 1.63; Ga -1.21 -0.78 3.03; O 0.33 0.01 -3.35", "imaginary_wavenumber_cm⁻¹": 1140}, "end": {"hydrogen_is": "a hydroxyl", "hydrogen": [{"nearest_O_Å": 0.971, "next_O_Å": 2.4, "between_those_O_Å": 3.17, "nearest_O's_metals": "Ga at 1.96 Å (4 O), In at 2.18 Å (5 O), In at 2.50 Å (4 O)", "Bader_charge_e": 0.62}], "trapped_electrons": {"of_the_highest_filled_level": "In with 4 O has 17% (and gains 0.60 e), In with 4 O has 16% (and gains 0.52 e)", "closest_of_those_metals": "In–In at 2.80 Å, against 3.55 in the perfect film"}}, "end_over_the_start_eV": {"r²SCAN": -0.78, "HSE06": -0.87, "DD-PBE0": -0.83, "HISS": -0.79, "HSE06, relaxed": -0.86}, "barrier_eV": {"r²SCAN": 1.09, "HSE06": 1.12, "DD-PBE0": 1.2, "HISS": 1.28, "HSE06, relaxed": 1.11}, "barrier's_range_across_methods": {"eV": 0.19, "percent_of_their_mean": 16}, "zero-point_change_eV": -0.05, "rates": {"100 °C": {"prefactor_THz": 160.0, "log10_of_the_rate_per_second": {"r²SCAN": -0.6, "HSE06": -0.9, "DD-PBE0": -2.0, "HISS": -3.1, "HSE06, relaxed": -0.7}, "range_in_decades": 2.5, "H's_rate_over_D's": 2.9}, "250 °C": {"prefactor_THz": 73.0, "log10_of_the_rate_per_second": {"r²SCAN": 3.3, "HSE06": 3.1, "DD-PBE0": 2.3, "HISS": 1.6, "HSE06, relaxed": 3.2}, "range_in_decades": 1.8, "H's_rate_over_D's": 2.0}, "400 °C": {"prefactor_THz": 55.0, "log10_of_the_rate_per_second": {"r²SCAN": 5.6, "HSE06": 5.4, "DD-PBE0": 4.8, "HISS": 4.2, "HSE06, relaxed": 5.5}, "range_in_decades": 1.4, "H's_rate_over_D's": 1.7}}}, {"hop": "H moves among the metals", "saddles_on_the_way": 1, "H_moves_Å": [2.91], "film's_change": {"furthest_move": "O by 0.46 Å"}, "saddle": {"its_unstable_mode_moves_most": "H", "hydrogen": [{"nearest_O_Å": 2.457, "its_metals": "In at 2.12 Å (5 O)", "Bader_charge_e": -0.47}], "atoms_within_3.5_Å_of_the_moving_H_xyz": "H 0.00 0.00 0.00; In 0.52 0.65 -1.95; O 1.20 -1.41 -1.62; O -2.01 0.97 1.10; In -2.23 0.61 -0.93; O -0.93 2.21 -1.14; Ga -0.81 2.49 0.70; In 2.31 1.39 0.58; O -1.30 -0.47 -2.44; O 0.81 2.51 1.57; O 1.93 2.05 -1.37; In -2.05 -2.05 1.21; O 1.87 -2.41 0.89; Ga 2.88 -1.61 -0.47; O 2.57 0.06 2.15; In -0.58 -2.40 -2.37", "imaginary_wavenumber_cm⁻¹": 513}, "end": {"hydrogen_is": "H on metal", "hydrogen": [{"nearest_O_Å": 2.528, "its_metals": "In at 1.94 Å (5 O), In at 2.03 Å (5 O)", "Bader_charge_e": -0.49}]}, "end_over_the_start_eV": {"r²SCAN": 1.83, "HSE06": 1.9, "DD-PBE0": 1.91, "HISS": 1.95}, "barrier_eV": {"r²SCAN": 2.2, "HSE06": 2.3, "DD-PBE0": 2.35, "HISS": 2.44, "HSE06, relaxed": 2.3}, "barrier's_range_across_methods": {"eV": 0.24, "percent_of_their_mean": 10}, "zero-point_change_eV": -0.07, "rates": {"100 °C": {"prefactor_THz": 1600.0, "log10_of_the_rate_per_second": {"r²SCAN": -14.5, "HSE06": -15.8, "DD-PBE0": -16.5, "HISS": -17.8, "HSE06, relaxed": -15.8}, "range_in_decades": 3.2, "H's_rate_over_D's": 2.0}, "250 °C": {"prefactor_THz": 1100.0, "log10_of_the_rate_per_second": {"r²SCAN": -6.2, "HSE06": -7.1, "DD-PBE0": -7.6, "HISS": -8.5, "HSE06, relaxed": -7.1}, "range_in_decades": 2.3, "H's_rate_over_D's": 1.7}, "400 °C": {"prefactor_THz": 950.0, "log10_of_the_rate_per_second": {"r²SCAN": -1.5, "HSE06": -2.2, "DD-PBE0": -2.6, "HISS": -3.3, "HSE06, relaxed": -2.2}, "range_in_decades": 1.8, "H's_rate_over_D's": 1.6}}, "notes": ["At the end, relaxing in HSE06 led to another structure, with a move of 0.7 Å, so that has no value."]}]}], "note_on_the_runs": "A run of rough relaxations has up to four, with the time of all and the steps of the longest.", "run_times": ["rough r²SCAN relaxations of a search, in our DFT code, 9 runs (168 atoms): 281 to 571 s each on 8 vCPUs (AMD EPYC).", "rough r²SCAN bands, with their saddles and descents, in our DFT code, 19 runs (168 atoms): 136 to 2,758 s each on 8 vCPUs (AMD EPYC).", "r²SCAN saddle search and single point, in our DFT code, 3 runs (168 atoms): 372 to 451 s each on 8 vCPUs (AMD EPYC).", "single points in HSE06, DD-PBE0, HISS, with the search for lower states, in our DFT code, 6 runs (168 atoms): 45 to 65 s each on one H200.", "HSE06 saddle search and single point, in our DFT code, 3 runs (168 atoms): 40 to 106 s each on one H200.", "r²SCAN relaxation and single point, in our DFT code, 3 runs (168 atoms): 243 to 382 s each on 8 vCPUs (AMD EPYC).", "HSE06 relaxation and single point, in our DFT code, 3 runs (168 atoms): 26 to 33 s each on one H200.", "the whole cell's rough r²SCAN force constants, by finite differences, in our DFT code, 4 runs (168 atoms): 182 to 227 s each on one H200."]}